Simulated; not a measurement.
{"formula": "Ra2HfSe4", "space_group": "I4/mmm", "property": "effective masses", "method": {"name": "r²SCAN+rVV10 without spin–orbit coupling or phonons, as the bare bands' conductivity masses, averaged over each edge's carriers at 300 K", "program": "The DFT code and BoltzTraP2 26.3.1", "known_error": "In our tests against HSE06 with spin–orbit coupling, r²SCAN's mean masses were 8% off for the electrons of 12 semiconductors and 13% off for the holes of nine, which were mostly too light."}, "notes": ["A carrier's mass is the harmonic mean over directions.", "The distance to the next band is the least at one k-point, among the states within 0.1 eV of the edge.", "Spin–orbit coupling on its heavy atoms can change the masses markedly.", "Values are capped at 50 mₑ. A heavier mass is only rough, and the interpolation's noise can make it far too light.", "Coordinates of k are in the reciprocal axes of the conventional cell.", "The remaining notes are on the crystal's structure and ground state.", "Nearly all the compounds of Ra from which the hull is built are copies of like elements' compounds, so a missing competing phase is likelier than usual.", "With spin–orbit coupling a gap in r²SCAN+rVV10 is usually too narrow, so it needn't be nearer the real one than the gap without."], "caution": "Some of these results are doubtful; see the notes after them.", "values": {"electron_mass_mₑ": 0.25, "electron_masses_by_direction_mₑ": {"in the ab plane": 0.17, "along c": "over 50"}, "electron_density_of_states_mass_mₑ": 0.85, "effective_density_of_conduction_states_at_300_K_per_cm3": 2e+19, "conduction_bottom_at": "Γ", "distance_to_the_next_conduction_band_eV": 0.87, "hole_mass_mₑ": 0.85, "hole_masses_by_direction_mₑ": {"in the ab plane": 0.76, "along c": 1.1}, "hole_density_of_states_mass_mₑ": 2.8, "effective_density_of_valence_states_at_300_K_per_cm3": 1.2e+20, "valence_top_at": "zone-boundary point k = (0.5, 0.5, 0.5)", "distance_to_the_next_valence_band_eV": 0.0}, "structure": {"cell": {"a": 5.169, "c": 16.74}, "sites": [["Ra", "4e", 0, 0, 0.3579], ["Hf", "2a", 0, 0, 0], ["Se", "4c", 0, 0.5, 0], ["Se", "4e", 0, 0, 0.1612]], "relaxed_in": "r²SCAN+rVV10", "starting_structure": "a guess, made by putting other elements into another crystal's structure, with its cell estimated from like compounds, by learned potentials and a fit to DFT's volumes"}, "ground_state": {"method": "r²SCAN+rVV10", "program": "dft", "energy_above_hull_meV_per_atom": 0, "magnetic_order": "none"}, "notes_on_the_results": {"notes": ["Electrons, whose edge lies at Γ: 0.17 mₑ in the ab plane and 1200 along c, with a harmonic mean of 0.25. Their density-of-states mass, with all bands and valleys, is 0.85 mₑ. At the edge's own wavevector, the next band lies 0.97 eV higher. Among the states within 0.1 eV of the edge, that vertical distance falls to about 0.87 eV.", "With spin–orbit coupling the valence top is at Γ, so the holes' masses may differ from these.", "The remaining notes are on the crystal's structure and ground state.", "At its size, the gap in r²SCAN+rVV10 is typically 20 to 40% too narrow, by our tests, and can be under half the real one."]}, "run_times": {"this_property": ["r²SCAN+rVV10 single point with band energies, 2 runs (7 atoms, 100 k-points): 20 s (bands at 1 k-point) and 27 s (bands at 30 k-points) on 4 vCPUs (Intel Xeon).", "r²SCAN+rVV10 single point with band energies, 5 runs (7 atoms, 100 k-points): from 16 s (bands at 254 k-points) to 49 s (bands at 320 k-points) on 16 vCPUs, summing to 2.4 min.", "BoltzTraP2, band interpolation and Boltzmann transport (7 atoms, 4 bands, 682 irreducible k-points): 21 s on 4 vCPUs (AMD EPYC).", "Together these used 43 vCPU-minutes."]}}